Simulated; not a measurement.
{"series": "Adsorption of SiHx on hydroxylated monoclinic ZrO₂(-111), with 4.5 bridging OH per nm²", "what_changes": "the number of H", "about": "These values are gathered from the members' own records, and the series may have further members that aren't given here. A pair of members is compared in the methods that have both. The methods disagree on it if two put it in opposite orders, each by more than any stated margin, and it's otherwise too close to tell if one is within that margin. Signs are counted likewise. A percentage is null where the mean size is within the margin. Agreement between methods doesn't show that they're right.", "quantities": [{"quantity": "adsorption energy, in eV", "methods_and_checks": ["Plane-wave PAW DFT, with one adsorbate in a periodic slab's cell. A learned potential proposed the poses, r²SCAN+rVV10 relaxed the best, and the other functionals took its lowest structure, which they relaxed again on metals and left as it was elsewhere, so another form may be lower in them. Each value is for the lowest structure found in which the adsorbate stays whole, counted from the clean slab and the free adsorbate, and is negative for binding. A member that reacted in every start, or in effect in its lowest structure, is missing. Reactions weren't searched for and no barrier was calculated, so a member with no remark on a lower product may be only metastable too. Members can also differ in their cell, as each one's coverage shows, and unlike surfaces in their slab's thickness and in how fully they're ended."], "members": [{"member": "SiH2", "note": "0.8 per nm²; Si bonded to the surface's Zr at 2.80 Å, with 1 Zr–O bond of the slab opened; its class is unchecked against measurements", "r²SCAN+rVV10": -2.74, "rev-vdW-DF2": -2.45, "RPBE-D3": -2.39, "HSE06-D3": -2.89, "ωB97M-V": -2.52}, {"member": "SiH3", "note": "0.8 per nm²; H bonded to the surface's Zr at 2.07 Å, with 1 Zr–O bond of the slab opened; its class is unchecked against measurements", "r²SCAN+rVV10": -1.53, "rev-vdW-DF2": -1.3, "RPBE-D3": -1.19, "HSE06-D3": -1.81, "ωB97M-V": -1.46}, {"member": "SiH4", "note": "0.8 per nm²; H bonded to the surface's Zr at 2.04 Å, with 1 Zr–O bond of the slab opened; its class is unchecked against measurements", "r²SCAN+rVV10": -0.84, "rev-vdW-DF2": -0.53, "RPBE-D3": -0.41, "HSE06-D3": -1.15, "ωB97M-V": -0.77}], "agreement": {"margin": 0.05, "all methods": {"on_each_member's_sign": {"agree": 3, "disagree": 0}, "on_each_pair's_order": {"agree": 3, "disagree": 0}}, "rev-vdW-DF2 against r²SCAN+rVV10": {"on_each_member's_sign": {"agree": 3, "disagree": 0}, "on_each_pair's_order": {"agree": 3, "disagree": 0}, "mean_difference": 0.277, "mean_absolute_difference_as_percent_of_the_mean_size": 16.2, "mean_absolute_difference_in_changes_between_members_as_percent_of_their_mean_size": 4.2}, "RPBE-D3 against r²SCAN+rVV10": {"on_each_member's_sign": {"agree": 3, "disagree": 0}, "on_each_pair's_order": {"agree": 3, "disagree": 0}, "mean_difference": 0.373, "mean_absolute_difference_as_percent_of_the_mean_size": 21.9, "mean_absolute_difference_in_changes_between_members_as_percent_of_their_mean_size": 4.7}, "HSE06-D3 against r²SCAN+rVV10": {"on_each_member's_sign": {"agree": 3, "disagree": 0}, "on_each_pair's_order": {"agree": 3, "disagree": 0}, "mean_difference": -0.247, "mean_absolute_difference_as_percent_of_the_mean_size": 14.5, "mean_absolute_difference_in_changes_between_members_as_percent_of_their_mean_size": 8.4}, "ωB97M-V against r²SCAN+rVV10": {"on_each_member's_sign": {"agree": 3, "disagree": 0}, "on_each_pair's_order": {"agree": 3, "disagree": 0}, "mean_difference": 0.12, "mean_absolute_difference_as_percent_of_the_mean_size": 7.0, "mean_absolute_difference_in_changes_between_members_as_percent_of_their_mean_size": 7.9}}}]}